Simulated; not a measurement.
{"title": "Ordered monolayers of R–C≡CH (R = octadecyl) on bare Ni(111)", "method": "Plane-wave PAW DFT in VASP 6.6.1, at 0 K with no vibrations. rev-vdW-DF2 relaxed the structures, and r²SCAN+rVV10, optB88-vdW and BEEF-vdW are single points on those. The three vdW-DFs use VASP's recommended PAW datasets at 500 eV, and r²SCAN+rVV10 harder ones at 600 eV. The single points have real-space projectors, a dipole correction and on a metal a finer mesh of k-points than the relaxations. Smearing is Gaussian, of 0.15 eV on a metal and otherwise 0.03, and energies are extrapolated to none. At each density, rigid molecules with extended chains were packed from random starts, the learned potential PET-MAD-S with D3 relaxed and varied the best of those, and DFT relaxed the lowest few. The free molecule is the lowest of up to four conformers, with its chain extended. The face is a ferromagnet, with collinear spins.", "known_errors": "This kind of calculation missed our marks against measured monolayers, each of which was compared at its measured density, or else at the one with the lowest energy per molecule. For 33 layers the change of work function was off by 0.5 to 0.6 eV (69 to 87%, by the functional), mostly too negative, which is about as poor as guessing one value. Only 8 of those were measured from a clean face, and there rev-vdW-DF2 was off by 0.4 eV (56%). The tilts of 22 were off by 23° (109%), mostly too large. The thicknesses of 13 were off by 18%, and the densities of 18 by 19%, both mostly too small. The energies are unchecked. A second, harder search of 55 random layers found a packing over 0.1 eV lower for 3 of them, by up to 0.3 eV (16%). It moved their changes of work function, which depend strongly on the packing, by about 0.14 eV (12%) on average, and by up to 1.6 eV. Finer k-points moved 16 layers' energies by at most 0.02 eV (0.3% on average). The layer is a perfect crystal with at most three molecules in its cell, on a flat face. So small a cell can space the heads unevenly, which overstates a layer's crowding. A real layer has disordered chains, domains and pinholes, and may rebuild the face, as thiolates do on Cu, Ag and Au by binding adatoms. The search started from the stated form of the head, with acidic protons free to move, so another form may be lower. No barrier to forming the layer, or to its falling apart, was calculated. The energies leave out the entropy that a gas loses on binding, and any solvent, so they don't by themselves say which density forms. ", "face": {"name": "bare Ni(111)", "made": "The slab was cut from the bulk crystal, with 4 atomic layers. The lowest 2 are held at the bulk's places. It keeps the lattice constants of r²SCAN+rVV10, and was relaxed again in each layer's own cell."}, "molecule": {"formula": "C₂₀H₃₈", "smiles": "C#CCCCCCCCCCCCCCCCCCC", "R": "octadecyl"}, "equation": "R–C≡CH → RCC* + ½ H₂", "notation": "* marks what is on the face, and a negative energy is downhill from the clean face and the gas. A tilt is from the face's normal, and the thickness runs from the clean face's highest atom to each molecule's highest, both other than H, and is averaged over the cell's molecules. The change of work function is that of the vacuum level over the face, against that under the slab. The change of moment is the whole cell's spin less the clean slab's, and is uncertain by about 0.2 μB, a third of a thiolate's.", "layers": [{"molecules_per_nm²": 5.5, "area_per_molecule_Å²": 18.2, "molecules_in_the_cell": 2, "k_points": "5×10, and 4×7 in r²SCAN+rVV10", "energy_of_the_equation_per_molecule_eV": {"rev-vdW-DF2": -3.29, "r²SCAN+rVV10": -3.46, "optB88-vdW": -3.77, "BEEF-vdW": -2.22}, "energy_per_area_in_rev-vdW-DF2_eV_per_nm²": -18.1, "change_of_work_function_eV": {"rev-vdW-DF2": -1.52, "r²SCAN+rVV10": -1.29, "optB88-vdW": -1.47, "BEEF-vdW": -1.32}, "change_of_moment_per_molecule_μB": {"rev-vdW-DF2": -1.2, "r²SCAN+rVV10": -1.1, "optB88-vdW": -1.2, "BEEF-vdW": -1.0}, "work_function_of_the_clean_slab_eV": {"rev-vdW-DF2": 5.36, "r²SCAN+rVV10": 5.01, "optB88-vdW": 5.39, "BEEF-vdW": 5.27}, "tilt_of_each_tail_degrees": [22, 21], "thickness_Å": 23.1, "gauche_bonds_within_the_cell's_tails": 0, "each_molecule's_bonds_to_the_face_Å": ["C–Ni 1.83, C–Ni 1.92, C–Ni 1.92, C–Ni 2.05, C–Ni 2.11, C–Ni 2.13", "C–Ni 1.85, C–Ni 1.86, C–Ni 1.95, C–Ni 1.98, C–Ni 2.01"], "packings_relaxed_with_the_potential": 80, "DFT's_other_packings_above_it_eV_per_molecule": [0.07, 0.16]}, {"molecules_per_nm²": 4.81, "area_per_molecule_Å²": 20.8, "molecules_in_the_cell": 1, "k_points": "8×10, and 6×7 in r²SCAN+rVV10", "energy_of_the_equation_per_molecule_eV": {"rev-vdW-DF2": -3.27, "r²SCAN+rVV10": -3.41, "optB88-vdW": -3.71, "BEEF-vdW": -2.24}, "energy_per_area_in_rev-vdW-DF2_eV_per_nm²": -15.7, "change_of_work_function_eV": {"rev-vdW-DF2": -1.51, "r²SCAN+rVV10": -1.27, "optB88-vdW": -1.47, "BEEF-vdW": -1.3}, "change_of_moment_per_molecule_μB": {"rev-vdW-DF2": -1.6, "r²SCAN+rVV10": -1.1, "optB88-vdW": -1.5, "BEEF-vdW": -1.2}, "work_function_of_the_clean_slab_eV": {"rev-vdW-DF2": 5.38, "r²SCAN+rVV10": 5.01, "optB88-vdW": 5.39, "BEEF-vdW": 5.27}, "tilt_of_each_tail_degrees": [34], "thickness_Å": 20.7, "gauche_bonds_within_the_cell's_tails": 0, "each_molecule's_bonds_to_the_face_Å": ["C–Ni 1.81, C–Ni 1.90, C–Ni 1.91, C–Ni 2.03, C–Ni 2.07, C–Ni 2.13"], "packings_relaxed_with_the_potential": 64, "DFT's_other_packings_above_it_eV_per_molecule": [0.01, 0.01]}, {"molecules_per_nm²": 3.85, "area_per_molecule_Å²": 26.0, "molecules_in_the_cell": 1, "k_points": "7×10, and 5×8 in r²SCAN+rVV10", "energy_of_the_equation_per_molecule_eV": {"rev-vdW-DF2": -3.36, "r²SCAN+rVV10": -3.41, "optB88-vdW": -3.81, "BEEF-vdW": -2.52}, "energy_per_area_in_rev-vdW-DF2_eV_per_nm²": -12.9, "change_of_work_function_eV": {"rev-vdW-DF2": -1.41, "r²SCAN+rVV10": -1.25, "optB88-vdW": -1.35, "BEEF-vdW": -1.24}, "change_of_moment_per_molecule_μB": {"rev-vdW-DF2": -1.3, "r²SCAN+rVV10": -1.1, "optB88-vdW": -1.3, "BEEF-vdW": -1.2}, "work_function_of_the_clean_slab_eV": {"rev-vdW-DF2": 5.38, "r²SCAN+rVV10": 5.0, "optB88-vdW": 5.4, "BEEF-vdW": 5.28}, "tilt_of_each_tail_degrees": [46], "thickness_Å": 17.7, "gauche_bonds_within_the_cell's_tails": 0, "each_molecule's_bonds_to_the_face_Å": ["C–Ni 1.85, C–Ni 1.85, C–Ni 1.92, C–Ni 1.99, C–Ni 2.04"], "packings_relaxed_with_the_potential": 60, "DFT's_other_packings_above_it_eV_per_molecule": [0.06, 0.07]}], "between_the_densities": {"molecules_per_nm²_with_the_lowest_energy_per_molecule": {"rev-vdW-DF2": 3.85, "r²SCAN+rVV10": 5.5, "optB88-vdW": 3.85, "BEEF-vdW": 3.85}, "one_density_is_within_0.05_eV_of_the_lowest_in_every_method": true, "energy_of_each_added_molecule_eV": {"from 3.85 to 4.81 per nm²": {"rev-vdW-DF2": -2.9, "r²SCAN+rVV10": -3.4, "optB88-vdW": -3.3, "BEEF-vdW": -1.2}, "from 4.81 to 5.50 per nm²": {"rev-vdW-DF2": -3.4, "r²SCAN+rVV10": -3.8, "optB88-vdW": -4.2, "BEEF-vdW": -2.0}}, "note": "An added molecule's energy is a small difference between two layers, which magnifies their errors several times."}, "structure_of_one_layer": {"molecules_per_nm²": 4.81, "cell_Å": [[-4.901, 0.0, 0.0], [0.0, -4.244, 0.0], [0.0, 0.0, 48.0]], "atoms_Å": ["Ni -2.45 -2.83 1.00 held", "Ni -1.23 -3.54 3.00 held", "Ni -4.90 -0.00 5.00", "Ni -3.60 -0.76 7.02", "Ni 0.00 -2.83 1.00 held", "Ni -3.68 -3.54 3.00 held", "Ni -2.44 0.00 5.02", "Ni -1.22 -0.73 7.13", "Ni -1.23 -0.71 1.00 held", "Ni 0.00 -1.41 3.00 held", "Ni -3.67 -2.13 5.01", "Ni -2.49 -2.87 7.12", "Ni -3.68 -0.71 1.00 held", "Ni -2.45 -1.41 3.00 held", "Ni -1.24 -2.12 5.05", "Ni -4.94 -2.78 7.03", "C 0.04 -4.27 8.23", "C 1.15 -3.54 8.56", "C 1.61 -3.07 9.91", "C 0.41 -2.67 10.78", "C 0.77 -2.14 12.16", "C -0.49 -1.79 12.96", "C -0.22 -1.23 14.35", "C -1.51 -0.90 15.10", "C -1.30 -0.32 16.49", "C -2.61 0.00 17.21", "C -2.42 0.59 18.60", "C -3.73 0.93 19.30", "C -3.55 1.52 20.70", "C -4.86 1.86 21.40", "C -4.67 2.46 22.79", "C -5.98 2.79 23.49", "C -5.78 3.38 24.89", "C -7.09 3.72 25.60", "C -6.88 4.29 27.00", "C -8.19 4.64 27.71", "H 2.32 -2.22 9.81", "H 2.19 -3.89 10.39", "H -0.17 -1.90 10.23", "H -0.26 -3.55 10.87", "H 1.41 -1.25 12.07", "H 1.37 -2.90 12.71", "H -1.12 -2.70 13.05", "H -1.09 -1.06 12.38", "H 0.40 -0.32 14.28", "H 0.37 -1.96 14.94", "H -2.11 -0.19 14.49", "H -2.13 -1.82 15.17", "H -0.68 0.59 16.42", "H -0.72 -1.04 17.11", "H -3.23 -0.91 17.27", "H -3.20 0.71 16.59", "H -1.84 -0.12 19.22", "H -1.80 1.51 18.53", "H -4.35 0.01 19.37", "H -4.32 1.63 18.68", "H -2.93 2.44 20.62", "H -2.97 0.81 21.32", "H -5.48 0.94 21.47", "H -5.44 2.56 20.77", "H -4.09 1.75 23.41", "H -4.05 3.37 22.71", "H -6.56 3.51 22.87", "H -6.60 1.88 23.56", "H -5.20 2.67 25.50", "H -5.16 4.29 24.81", "H -7.66 4.45 24.99", "H -7.72 2.81 25.66", "H -6.25 5.20 26.93", "H -6.31 3.57 27.61", "H -8.77 5.37 27.13", "H -8.82 3.74 27.84", "H -8.01 5.07 28.71"]}, "run_times": ["rev-vdW-DF2 relaxation of a molecule in VASP, with the learned potential PET-MAD-S choosing the steps (58 atoms): 592 s on 32 vCPUs (AMD EPYC).", "single points of a molecule in VASP, in rev-vdW-DF2, optB88-vdW, BEEF-vdW (58 atoms): 453 s on 32 vCPUs (Intel Xeon).", "single points of a molecule in VASP, in r²SCAN+rVV10 (58 atoms): 410 s on 32 vCPUs (AMD EPYC).", "rev-vdW-DF2 relaxation of a molecule in VASP, with the learned potential PET-MAD-S choosing the steps (2 atoms): 160 s on 8 vCPUs (AMD EPYC).", "single points of a molecule in VASP, in rev-vdW-DF2, optB88-vdW, BEEF-vdW (2 atoms): 206 s on 8 vCPUs (AMD EPYC).", "single points of a molecule in VASP, in r²SCAN+rVV10 (2 atoms): 183 s on 8 vCPUs (AMD EPYC).", "search over packings with the learned potential PET-MAD-S and D3 (142 atoms): 962 s on 32 vCPUs (Intel Xeon).", "rev-vdW-DF2 relaxation in VASP, with the learned potential PET-MAD-S choosing the steps, 9 runs (73 to 142 atoms): 8,313 to 24,309 s each on 32 vCPUs (AMD EPYC, Intel Xeon).", "rev-vdW-DF2 relaxation in VASP, with the learned potential PET-MAD-S choosing the steps, 7 runs (16 to 28 atoms): 1,037 to 4,737 s each on 16 vCPUs (AMD EPYC, Intel Xeon).", "single points in VASP, in rev-vdW-DF2, optB88-vdW, BEEF-vdW, with spin, 8 runs (16 to 142 atoms): 3,354 to 17,844 s each on 32 vCPUs (AMD EPYC, Intel Xeon).", "single points in VASP, in r²SCAN+rVV10, with spin, 6 runs (16 to 142 atoms): 3,106 to 29,983 s each on 32 vCPUs (AMD EPYC, Intel Xeon).", "search over packings with the learned potential PET-MAD-S and D3, 2 runs (73 to 77 atoms): 314 to 421 s each on 16 vCPUs (AMD EPYC, Intel Xeon)."]}